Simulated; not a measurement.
{"formula": "K2NbSi6O15", "space_group": "P-1", "property": "Bader charges", "method": {"name": "r²SCAN, with Bader's analysis of the density", "program": "our DFT code", "known_error": "In our tests on over 100 crystals, our DFT code's and VASP's mean charges of an element differed by 0.01 e in the median, and by about 0.3 e at most, in perchlorates, where our DFT code's match a calculation with all the electrons."}, "notes": ["Sites are numbered by element in the order of the structure's list, and are given only where an element's atoms differ by 0.05 e or more.", "A Bader charge is not an oxidation state: in a salt it's usually smaller, and in an alloy it also counts how the atoms share the space.", "Our own script averages the atoms' charges, and gives any maximum of the density on a bond between two like atoms of a non-metal or metalloid to those atoms.", "The remaining notes are on the crystal's structure and ground state.", "r²SCAN can choose the wrong magnetic order, or give one to a crystal that really has none."], "caution": "The crystal's structure or ground state is in some doubt; see the notes after the results.", "values": {"mean_charges_e": {"K": 0.9, "Nb": 2.61, "Si": 3.34, "O": -1.63}, "charges_of_unlike_sites_e": {"O1": -1.7, "O2": -1.69, "O3": -1.52, "O4": -1.54, "O5": -1.69, "O6": -1.55, "O7": -1.69, "O8": -1.69}, "mean_basin_volumes_Å3": {"K": 20.8, "Nb": 10.5, "Si": 2.8, "O": 17.2}}, "structure": {"cell": {"a": 6.961, "b": 7.339, "c": 7.608, "alpha": 100.22, "beta": 105.14, "gamma": 112.51}, "sites": [["K", "2i", 0.2943, 0.7192, 0.8198], ["Nb", "1a", 0, 0, 0], ["Si", "2i", 0.1512, 0.8329, 0.3659], ["Si", "2i", 0.3036, 0.1894, 0.742], ["Si", "2i", 0.3198, 0.5017, 0.3179], ["O", "1h", 0.5, 0.5, 0.5], ["O", "2i", 0.1136, 0.2628, 0.6593], ["O", "2i", 0.1253, 0.275, 0.1951], ["O", "2i", 0.1901, 0.9036, 0.1874], ["O", "2i", 0.2109, 0.6434, 0.3972], ["O", "2i", 0.2776, 0.102, 0.9164], ["O", "2i", 0.2952, 0.0169, 0.5697], ["O", "2i", 0.4543, 0.6069, 0.1872]], "relaxed_in": "r²SCAN", "starting_structure": "a guess, made by putting other elements into another crystal's structure, and relaxing or resizing it with learned potentials"}, "ground_state": {"method": "r²SCAN", "program": "our DFT code", "energy_above_hull_meV_per_atom": 0, "magnetic_order": "ferromagnetic", "kind_of_order_is_decided_in_this_method": false}, "notes_on_the_results": {"notes": ["The remaining notes are on the crystal's structure and ground state.", "The magnetic order is undecided, since the lowest states are too close to rank with confidence.", "Without a U, the gap in r²SCAN of a compound with moments on an open d shell can be several times too narrow."]}, "run_times": {"this_property": ["Our DFT code, r²SCAN single point with Bader charges (24 atoms, 150 k-points, spin-polarised): 35 s on 16 vCPUs (AMD EPYC)."]}}